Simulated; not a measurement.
{"formula": "BaRhAl2", "space_group": "Pnma", "property": "Bader charges", "method": {"name": "r²SCAN, with Bader's analysis of the density", "program": "our DFT code", "known_error": "In our tests on over 100 crystals, our DFT code's and VASP's mean charges of an element differed by 0.01 e in the median, and by about 0.3 e at most, in perchlorates, where our DFT code's match a calculation with all the electrons."}, "notes": ["Sites are numbered by element in the order of the structure's list, and are given only where an element's atoms differ by 0.05 e or more.", "A Bader charge is not an oxidation state: in a salt it's usually smaller, and in an alloy it also counts how the atoms share the space.", "Our own script averages the atoms' charges, and gives any maximum of the density on a bond between two like atoms of a non-metal or metalloid to those atoms.", "Electrons between the atoms, as in an electride, count as an atom's unless the density has a maximum there."], "caution": "The crystal's structure or ground state is in some doubt; see the notes after the results.", "values": {"mean_charges_e": {"Ba": 1.08, "Rh": -3.08, "Al": 1.0}, "charges_of_unlike_sites_e": {"Rh1": -2.62, "Rh2": -3.54, "Al1": 1.15, "Al2": 0.85}, "mean_basin_volumes_Å3": {"Ba": 27.2, "Rh": 34.0, "Al": 14.9}}, "structure": {"cell": {"a": 16.099, "b": 7.132, "c": 6.34}, "sites": [["Ba", "4c", 0.095, 0.25, 0.352], ["Ba", "4c", 0.3672, 0.25, 1.0084], ["Rh", "4c", 0.1954, 0.25, 0.7759], ["Rh", "4c", 0.4297, 0.25, 0.541], ["Al", "8d", 0.0595, 0.0652, 0.87], ["Al", "8d", 0.2065, 0.5578, 1.0125]], "relaxed_in": "r²SCAN", "starting_structure": "a guess, made by putting other elements into a known structure and scaling its cell"}, "ground_state": {"method": "r²SCAN", "program": "our DFT code", "energy_above_hull_meV_per_atom": 133, "magnetic_order": "none"}, "notes_on_the_results": {"notes": ["The remaining notes are on the crystal's structure and ground state.", "The crystal's relaxation moved far from the starting structure.", "Another structure of this formula, one built by analogy with a form of BaRhIn₂, in space group Cmcm, lies 72 meV per atom below the crystal."]}, "run_times": {"this_property": ["Our DFT code, r²SCAN single point with Bader charges (32 atoms, 120 k-points): 52 s on 16 vCPUs (Intel Xeon)."]}}